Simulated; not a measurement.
{"formula": "Ba3Sc4O9", "space_group": "R-3", "property": "infrared spectrum", "method": {"name": "r²SCAN, from the harmonic vibrations at Γ and the Born charges", "program": "dft", "known_error": "In our tests of r²SCAN on 200 measured infrared and Raman lines of 41 crystals, half of the frequencies were within 1.6% and nine in ten within 7%, soft ones worst, but no intensity was compared with a measurement."}, "notes": ["By symmetry, the optical modes are 6Ag + 6Eg, seen in Raman spectra alone; and 9Au + 9Eu, seen in infrared spectra alone.", "Only a few kinds of bond are examined in naming a mode's motion, so it may also stretch others.", "The lines are at their harmonic, transverse frequencies. Stability away from Γ wasn't calculated. Intensities are areas, averaged over directions and for a mole of the formula as it's written. A relative one has the largest as 100, and is null where symmetry forbids the line. Brackets give the direction of the field that is absorbed. Only the main shares of the kinetic energy are given.", "The remaining notes are on the crystal's structure and ground state.", "The gap in r²SCAN is typically 20 to 30% too narrow, by our tests."], "caution": "Some of these results are doubtful; see the notes after them.", "structure": {"cell": {"a": 5.791, "c": 23.806}, "sites": [["Ba", "3a", 0, 0, 0], ["Ba", "6c", 0, 0, 0.4213], ["Sc", "6c", 0, 0, 0.1577], ["Sc", "6c", 0, 0, 0.2821], ["O", "9e", 0.5, 0, 0], ["O", "18f", 0.011, 0.4824, 0.4438]], "relaxed_in": "r²SCAN", "starting_structure": "a guess, made by putting other elements into another crystal's structure, and relaxing or resizing it with learned potentials"}, "values": {"infrared_active_lines": 18, "strongest_line_cm-1": 288, "its_intensity_km_per_mol": 3666, "total_intensity_km_per_mol": 16261, "highest_polar_longitudinal_frequency_cm-1": 724, "lines": [{"frequency_cm-1": 61, "symmetry": "Au (∥ c)", "relative_intensity": 6, "raman_active": false, "kinetic_energy": "Ba 85%"}, {"frequency_cm-1": 82, "symmetry": "Ag", "relative_intensity": null, "raman_active": true, "kinetic_energy": "O 97%"}, {"frequency_cm-1": 92, "symmetry": "Eg", "relative_intensity": null, "raman_active": true, "kinetic_energy": "Ba 95%"}, {"frequency_cm-1": 98, "symmetry": "Eu (⊥ c)", "relative_intensity": 12, "raman_active": false, "kinetic_energy": "Ba 69%, O 21%"}, {"frequency_cm-1": 111, "symmetry": "Au (∥ c)", "relative_intensity": 0, "raman_active": false, "kinetic_energy": "O 100%"}, {"frequency_cm-1": 122, "symmetry": "Eu (⊥ c)", "relative_intensity": 10, "raman_active": false, "kinetic_energy": "Ba 60%, O 28%"}, {"frequency_cm-1": 138, "symmetry": "Ag", "relative_intensity": null, "raman_active": true, "kinetic_energy": "Ba 93%"}, {"frequency_cm-1": 149, "symmetry": "Au (∥ c)", "relative_intensity": 7, "raman_active": false, "kinetic_energy": "Ba 51%, O 30%, Sc 19%"}, {"frequency_cm-1": 160, "symmetry": "Eu (⊥ c)", "relative_intensity": 18, "raman_active": false, "kinetic_energy": "O 82%"}, {"frequency_cm-1": 174, "symmetry": "Eg", "relative_intensity": null, "raman_active": true, "kinetic_energy": "O 87%"}, {"frequency_cm-1": 177, "symmetry": "Au (∥ c)", "relative_intensity": 1, "raman_active": false, "kinetic_energy": "O 92%"}, {"frequency_cm-1": 218, "symmetry": "Eu (⊥ c)", "relative_intensity": 2, "raman_active": false, "kinetic_energy": "Sc 59%, O 40%", "motion": "stretches Sc–O"}, {"frequency_cm-1": 238, "symmetry": "Ag", "relative_intensity": null, "raman_active": true, "kinetic_energy": "Sc 97%", "motion": "stretches Sc–O"}, {"frequency_cm-1": 288, "symmetry": "Au (∥ c)", "relative_intensity": 100, "raman_active": false, "kinetic_energy": "Sc 57%, O 42%", "motion": "stretches Sc–O"}, {"frequency_cm-1": 295, "symmetry": "Eu (⊥ c)", "relative_intensity": 42, "raman_active": false, "kinetic_energy": "O 70%, Sc 29%"}, {"frequency_cm-1": 301, "symmetry": "Eg", "relative_intensity": null, "raman_active": true, "kinetic_energy": "Sc 79%, O 19%"}, {"frequency_cm-1": 327, "symmetry": "Eu (⊥ c)", "relative_intensity": 82, "raman_active": false, "kinetic_energy": "O 69%, Sc 30%"}, {"frequency_cm-1": 349, "symmetry": "Au (∥ c)", "relative_intensity": 25, "raman_active": false, "kinetic_energy": "Sc 51%, O 48%"}, {"frequency_cm-1": 359, "symmetry": "Ag", "relative_intensity": null, "raman_active": true, "kinetic_energy": "Sc 80%, O 18%"}, {"frequency_cm-1": 360, "symmetry": "Eg", "relative_intensity": null, "raman_active": true, "kinetic_energy": "O 61%, Sc 39%", "motion": "stretches Sc–O"}, {"frequency_cm-1": 368, "symmetry": "Eu (⊥ c)", "relative_intensity": 19, "raman_active": false, "kinetic_energy": "O 82%, Sc 17%"}, {"frequency_cm-1": 381, "symmetry": "Eg", "relative_intensity": null, "raman_active": true, "kinetic_energy": "Sc 63%, O 37%"}, {"frequency_cm-1": 453, "symmetry": "Eu (⊥ c)", "relative_intensity": 79, "raman_active": false, "kinetic_energy": "O 91%", "motion": "stretches Sc–O"}, {"frequency_cm-1": 462, "symmetry": "Ag", "relative_intensity": null, "raman_active": true, "kinetic_energy": "O 87%"}, {"frequency_cm-1": 492, "symmetry": "Au (∥ c)", "relative_intensity": 0, "raman_active": false, "kinetic_energy": "O 67%, Sc 32%"}, {"frequency_cm-1": 495, "symmetry": "Eu (⊥ c)", "relative_intensity": 20, "raman_active": false, "kinetic_energy": "O 96%", "motion": "stretches Sc–O"}, {"frequency_cm-1": 502, "symmetry": "Eg", "relative_intensity": null, "raman_active": true, "kinetic_energy": "O 96%", "motion": "stretches Sc–O"}, {"frequency_cm-1": 595, "symmetry": "Au (∥ c)", "relative_intensity": 20, "raman_active": false, "kinetic_energy": "O 98%", "motion": "stretches Sc–O"}, {"frequency_cm-1": 651, "symmetry": "Ag", "relative_intensity": null, "raman_active": true, "kinetic_energy": "O 94%", "motion": "stretches Sc–O"}, {"frequency_cm-1": 724, "symmetry": "Au (∥ c)", "relative_intensity": 0, "raman_active": false, "kinetic_energy": "O 93%", "motion": "stretches Sc–O"}]}, "ground_state": {"method": "r²SCAN", "program": "dft", "energy_above_hull_meV_per_atom": 0, "magnetic_order": "none"}, "notes_on_the_results": {"notes": ["The second strongest line, at 327 cm⁻¹, is 82% as strong as the strongest, so a small error could make them change places.", "The Born charges, as means over directions and each element's atoms, are 2.74 for Ba, 3.81 for Sc and −2.61 for O. A line's dipole needn't follow from the mean Born charges, since their principal values run from −3.69 to −1.86 for O."]}, "run_times": {"this_property": ["r²SCAN DFPT Γ-point phonons, permittivity and Born charges with their ground state (16 atoms, 49 k-points, further k-points of its own for the field's response): 28 s on 16 vCPUs (AMD EPYC)."]}}